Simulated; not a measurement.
{"formula": "VAtO5", "space_group": "Cc", "property": "band gap", "method": {"name": "HSE06, without phonons or spin–orbit coupling, but for the values that name the coupling", "program": "dft", "known_error": "In our tests on 25 oxides of early transition metals to which it gave 2 to 4 eV, HSE06 missed the measured gap, mostly an edge of absorption, by 0.4 eV on average, and was usually too wide."}, "notes": ["The change that spin–orbit coupling makes to the gap is from HSE06 made self-consistent with it.", "Coordinates of k are in the reciprocal axes of the conventional cell.", "The remaining notes are on the crystal's structure and ground state.", "Nearly all the compounds of At from which the hull is built are copies of like elements' compounds, so a missing competing phase is likelier than usual.", "Spin–orbit coupling, left out unless a result names it, is strong in At. In our r²SCAN tests it raised four astatides' formation energies by 0.2 eV per At atom, lowered KAtF₄'s by as much, and narrowed the astatides' gaps by up to 0.9 eV."], "caution": "The crystal's structure or ground state is in some doubt; see the notes after the results.", "values": {"band_gap_eV": 2.69, "gap_type": "direct", "valence_top_at": "zone-boundary point k = (0.5, 0.5, 0)", "conduction_bottom_at": "zone-boundary point k = (0.5, 0.5, 0)", "least_direct_gap_eV": 2.69, "band_gap_with_spin_orbit_eV": 2.63, "least_direct_gap_with_spin_orbit_eV": 2.63}, "structure": {"cell": {"a": 9.29, "b": 6.198, "c": 7.09, "beta": 112.91}, "sites": [["V", "4a", 0, -0.0012, 0], ["At", "4a", 0.0149, 0.5416, 0.2617], ["O", "4a", 0.0462, 0.2941, 0.4779], ["O", "4a", 0.0405, 0.0705, 0.7701], ["O", "4a", 0.0334, 0.2959, 0.0626], ["O", "4a", 0.3138, 0.5084, 0.402], ["O", "4a", 0.2972, 0.0376, 0.1519]], "relaxed_in": "r²SCAN+rVV10", "starting_structure": "a guess, made by putting other elements into another crystal's structure, with its cell estimated from like compounds, by learned potentials and a fit to DFT's volumes"}, "ground_state": {"method": "r²SCAN+rVV10", "program": "dft", "energy_above_hull_meV_per_atom": 39, "band_gap_eV": 1.73, "band_gap_with_spin_orbit_eV": 1.72, "magnetic_order": "none"}, "notes_on_the_results": {"notes": ["The remaining notes are on the crystal's structure and ground state.", "The crystal's strongest bonds, judged by their lengths, formed layers before its relaxation, and now form a three-dimensional network."]}, "run_times": {"this_property": ["HSE06 single point with band energies, 2 runs (14 atoms): 24 s (18 k-points, bands at 2 k-points) and 40 s (48 k-points, bands at 6 k-points) on 16 vCPUs.", "HSE06+SOC single point with band energies (14 atoms, 18 k-points, bands at 2 k-points): 4.2 min on 16 vCPUs (Intel Xeon).", "Together these used 84 vCPU-minutes."]}}